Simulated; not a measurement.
{"title": "Ordered monolayers of R–PO(OH)₂ (R = phenyl) on bare β-Mo₂N(001), with an N-rich top layer", "method": "Plane-wave PAW DFT in VASP 6.6.1, at 0 K with no vibrations. rev-vdW-DF2 relaxed the structures, and r²SCAN+rVV10, optB88-vdW and BEEF-vdW are single points on those. The three vdW-DFs use VASP's recommended PAW datasets at 500 eV, and r²SCAN+rVV10 harder ones at 600 eV. The single points have real-space projectors, a dipole correction and on a metal a finer mesh of k-points than the relaxations. Smearing is Gaussian, of 0.15 eV on a metal and otherwise 0.03, and energies are extrapolated to none. At each density, rigid molecules with extended chains were packed from random starts, the learned potential PET-MAD-S with D3 relaxed and varied the best of those, and DFT relaxed the lowest few. The free molecule is the lowest of up to four conformers, with its chain extended. A second search on the potential began from the lowest arrangements of the heads and their protons that it had found with ethyl tails. Further searches started with a ring lying flat on the face, and at each density also with an upright molecule beside it. That one was free to leave the face.", "known_errors": "This kind of calculation missed our marks against measured monolayers, each of which was compared at its measured density, or else at the one with the lowest energy per molecule. For 33 layers the change of work function was off by 0.5 to 0.6 eV (69 to 87%, by the functional), mostly too negative, which is about as poor as guessing one value. Only 8 of those were measured from a clean face, and there rev-vdW-DF2 was off by 0.4 eV (56%). The tilts of 22 were off by 23° (109%), mostly too large. The thicknesses of 13 were off by 18%, and the densities of 18 by 19%, both mostly too small. The energies are unchecked. A second, harder search of 55 random layers found a packing over 0.1 eV lower for 3 of them, by up to 0.3 eV (16%). It moved their changes of work function, which depend strongly on the packing, by about 0.14 eV (12%) on average, and by up to 1.6 eV. Finer k-points moved 16 layers' energies by at most 0.02 eV (0.3% on average). The layer is a perfect crystal with at most three molecules in its cell, on a flat face. So small a cell can space the heads unevenly, which overstates a layer's crowding. A real layer has disordered chains, domains and pinholes, and may rebuild the face, as thiolates do on Cu, Ag and Au by binding adatoms. The search started from the stated form of the head, with acidic protons free to move, so another form may be lower. No barrier to forming the layer, or to its falling apart, was calculated. The energies leave out the entropy that a gas loses on binding, and any solvent, so they don't by themselves say which density forms. ", "face": {"name": "bare β-Mo₂N(001), with an N-rich top layer", "made": "The slab was cut from the bulk crystal, with 4 atomic layers. The lowest 2 are held at the bulk's places. A wide search with a learned potential then found this form, in which the second layer's N have moved up into the top one. In rev-vdW-DF2, in our DFT code and a larger cell, it's 1.7 eV per nm² lower than the relaxed cut. It keeps the lattice constants of r²SCAN+rVV10, and was relaxed again in each layer's own cell.", "caveat": "In r²SCAN+rVV10 this slab can have weak magnetic moments, which may be an artefact of the functional. The values here are with no spin. A layer may bind the face as it was cut so much more strongly as to undo this form, which the search didn't try."}, "molecule": {"formula": "C₆H₇O₃P", "smiles": "OP(=O)(O)c1ccccc1", "R": "phenyl"}, "equation": "R–PO(OH)₂ → RPO₃H* + ½ H₂", "notation": "* marks what is on the face, and a negative energy is downhill from the clean face and the gas. A tilt is from the face's normal, and the thickness runs from the clean face's highest atom to each molecule's highest, both other than H, and is averaged over the cell's molecules. The change of work function is that of the vacuum level over the face, against that under the slab.", "layers": [{"molecules_per_nm²": 3.69, "area_per_molecule_Å²": 27.1, "molecules_in_the_cell": 2, "k_points": "5×7", "energy_of_the_equation_per_molecule_eV": {"rev-vdW-DF2": -3.17, "r²SCAN+rVV10": -3.49, "optB88-vdW": -3.41, "BEEF-vdW": -2.63}, "energy_per_area_in_rev-vdW-DF2_eV_per_nm²": -11.7, "change_of_work_function_eV": {"rev-vdW-DF2": -0.79, "r²SCAN+rVV10": -0.58, "optB88-vdW": -0.74, "BEEF-vdW": -0.6}, "work_function_of_the_clean_slab_eV": {"rev-vdW-DF2": 4.0, "r²SCAN+rVV10": 3.64, "optB88-vdW": 4.01, "BEEF-vdW": 3.96}, "tilt_of_each_tail_degrees": [23, 24], "thickness_Å": 6.9, "each_molecule's_bonds_to_the_face_Å": ["O–Mo 2.13, O–Mo 2.22", "O–Mo 2.12, O–Mo 2.23"], "packings_relaxed_with_the_potential": 239, "DFT's_other_packings_above_it_eV_per_molecule": [0.0, 0.21]}], "structure_of_one_layer": {"molecules_per_nm²": 3.69, "cell_Å": [[-3.004, 9.011, 0.0], [-6.007, 0.0, 0.0], [0.0, 0.0, 36.0]], "atoms_Å": ["Mo -6.01 3.00 1.00 held", "N -1.50 1.50 1.11 held", "Mo 0.00 0.00 1.22 held", "Mo -4.51 1.50 2.97 held", "N -3.00 0.00 3.09 held", "Mo -7.51 7.51 3.20 held", "Mo -3.00 9.01 5.08", "Mo -2.96 5.98 5.14", "Mo -7.52 7.57 6.99", "N -6.10 6.01 7.11", "Mo -4.48 7.43 7.00", "N -5.89 2.99 7.20", "Mo -3.00 0.00 1.00 held", "N -7.51 7.51 1.11 held", "Mo -6.01 6.01 1.22 held", "Mo -4.51 7.51 2.97 held", "N -3.00 6.01 3.09 held", "Mo -4.51 4.51 3.20 held", "Mo -6.03 6.00 5.08", "Mo -5.98 3.01 5.14", "Mo -4.51 4.63 7.03", "N -3.10 3.00 7.10", "Mo -7.50 4.37 7.02", "N -5.97 9.00 7.22", "Mo -3.00 6.01 1.00 held", "N -4.51 4.51 1.11 held", "Mo -3.00 3.00 1.22 held", "Mo -1.50 4.51 2.97 held", "N -6.01 3.00 3.09 held", "Mo -1.50 1.50 3.20 held", "Mo -3.03 3.01 5.07", "Mo -5.99 9.00 5.14", "Mo -1.50 1.58 7.01", "N -0.04 0.01 7.12", "Mo -4.49 1.43 6.98", "N -2.89 6.00 7.19", "O -4.41 7.40 9.13", "P -4.94 6.20 9.90", "O -4.61 4.84 9.23", "O -6.51 6.30 10.09", "C -4.24 6.28 11.55", "C -4.89 5.68 12.63", "C -4.34 5.77 13.91", "C -3.14 6.46 14.11", "C -2.49 7.06 13.04", "C -3.04 6.98 11.76", "H -7.00 5.44 9.82", "H -5.83 5.15 12.48", "H -4.86 5.30 14.76", "H -2.72 6.53 15.12", "H -1.55 7.59 13.19", "H -2.54 7.46 10.91", "O -1.59 4.17 9.24", "P -1.94 2.81 9.91", "O -1.44 1.61 9.13", "O -3.51 2.73 10.11", "C -1.23 2.71 11.55", "C -0.03 2.01 11.74", "C 0.52 1.92 13.02", "C -0.12 2.52 14.11", "C -1.32 3.21 13.92", "C -1.88 3.32 12.64", "H -4.00 3.59 9.83", "H 0.46 1.53 10.90", "H 1.47 1.39 13.16", "H 0.31 2.44 15.11", "H -1.83 3.68 14.77", "H -2.82 3.85 12.50"]}, "run_times": ["rev-vdW-DF2 relaxation of a molecule in VASP, with the learned potential PET-MAD-S choosing the steps, 2 runs (17 atoms): 363 to 450 s each on 32 vCPUs (AMD EPYC, Intel Xeon).", "single points of a molecule in VASP, in rev-vdW-DF2, optB88-vdW, BEEF-vdW (17 atoms): 207 s on 32 vCPUs (Intel Xeon).", "single points of a molecule in VASP, in r²SCAN+rVV10 (17 atoms): 248 s on 32 vCPUs (AMD EPYC).", "rev-vdW-DF2 relaxation of a molecule in VASP, with the learned potential PET-MAD-S choosing the steps (2 atoms): 160 s on 8 vCPUs (AMD EPYC).", "single points of a molecule in VASP, in rev-vdW-DF2, optB88-vdW, BEEF-vdW (2 atoms): 206 s on 8 vCPUs (AMD EPYC).", "single points of a molecule in VASP, in r²SCAN+rVV10 (2 atoms): 183 s on 8 vCPUs (AMD EPYC).", "search over packings with the learned potential PET-MAD-S and D3, 8 runs (60 to 68 atoms): 456 to 1,890 s each on 32 vCPUs (AMD EPYC, Intel Xeon).", "rev-vdW-DF2 relaxation in VASP, with the learned potential PET-MAD-S choosing the steps, 3 runs (68 atoms): 1,738 to 2,572 s each on 32 vCPUs (AMD EPYC).", "rev-vdW-DF2 relaxation in VASP, with the learned potential PET-MAD-S choosing the steps, 2 runs (36 atoms): 2,993 to 5,133 s each on 16 vCPUs (Intel Xeon).", "single points in VASP, in rev-vdW-DF2, optB88-vdW, BEEF-vdW (68 atoms): 2,582 s on 32 vCPUs (AMD EPYC).", "single points in VASP, in r²SCAN+rVV10, 2 runs (36 to 68 atoms): 3,834 to 5,877 s each on 32 vCPUs (AMD EPYC, Intel Xeon).", "single points in VASP, in rev-vdW-DF2, with spin (68 atoms): 1,269 s on 32 vCPUs (Intel Xeon).", "single points in VASP, in rev-vdW-DF2, optB88-vdW, BEEF-vdW (36 atoms): 3,283 s on 16 vCPUs (Intel Xeon)."]}